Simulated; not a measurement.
{"formula": "Be2(BO3)I", "space_group": "R-3c", "property": "effective masses", "method": {"name": "r²SCAN without spin–orbit coupling or phonons, as the bare bands' conductivity masses, averaged over each edge's carriers at 300 K", "program": "The DFT code and BoltzTraP2 26.3.1", "known_error": "In our tests against HSE06 with spin–orbit coupling, r²SCAN's mean masses were 8% off for the electrons of 12 semiconductors and 13% off for the holes of nine, which were mostly too light."}, "notes": ["A carrier's mass is the harmonic mean over directions.", "The distance to the next band is the least at one k-point, among the states within 0.1 eV of the edge.", "Spin–orbit coupling on its heavy atoms can change the masses markedly.", "The remaining notes are on the crystal's structure and ground state.", "The gap in r²SCAN is typically 20 to 30% too narrow, by our tests.", "With spin–orbit coupling a gap in r²SCAN is usually too narrow, so it needn't be nearer the real one than the gap without."], "structure": {"cell": {"a": 4.448, "c": 35.787}, "sites": [["Be", "12c", 0, 0, 0.0713], ["B", "6a", 0, 0, 0.25], ["O", "18e", 0.3086, 0, 0.25], ["I", "6b", 0, 0, 0]], "relaxed_in": "r²SCAN", "starting_structure": "a guess, made by putting other elements into another crystal's structure, and relaxing or resizing it with learned potentials"}, "values": {"electron_mass_mₑ": 1.5, "electron_masses_by_direction_mₑ": {"in the ab plane": 1.3, "along c": 2.1}, "electron_density_of_states_mass_mₑ": 1.6, "effective_density_of_conduction_states_at_300_K_per_cm3": 5.3e+19, "conduction_bottom_at": "Γ", "distance_to_the_next_conduction_band_eV": 0.0, "hole_mass_mₑ": 1.9, "hole_masses_by_direction_mₑ": {"in the ab plane": 1.4, "along c": 6.0}, "hole_density_of_states_mass_mₑ": 2.6, "effective_density_of_valence_states_at_300_K_per_cm3": 1.1e+20, "valence_top_at": "Γ", "distance_to_the_next_valence_band_eV": 0.0}, "ground_state": {"method": "r²SCAN", "program": "dft", "energy_above_hull_meV_per_atom": 0, "magnetic_order": "none"}, "notes_on_the_results": {"notes": ["Two bands meet at the valence top, to within 5 meV."]}, "run_times": {"this_property": ["r²SCAN single point with band energies (14 atoms, 50 k-points, bands at 42 k-points): 13 s on 4 vCPUs (Intel Xeon).", "r²SCAN single point with band energies, 4 runs (14 atoms, 50 k-points): from 8 s (bands at 174 k-points) to 19 s (bands at 320 k-points) on 16 vCPUs (Intel Xeon), summing to 48 s.", "BoltzTraP2, band interpolation and Boltzmann transport (14 atoms, 6 bands, 314 irreducible k-points): 4 s on 4 vCPUs (AMD EPYC).", "Together these used 14 vCPU-minutes."]}}